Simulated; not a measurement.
{"series": "Adsorption of NHx on Si₀.₅Ge₀.₅(100)-(2×1), with one Cl on each dimer atom", "what_changes": "the number of H", "about": "These values are gathered from the members' own records, and the series may have further members that aren't given here. A pair of members is compared in the methods that have both. The methods disagree on it if two put it in opposite orders, each by more than any stated margin, and it's otherwise too close to tell if one is within that margin. Signs are counted likewise. A percentage is null where the mean size is within the margin. Agreement between methods doesn't show that they're right.", "quantities": [{"quantity": "adsorption energy, in eV", "methods_and_checks": ["Plane-wave PAW DFT, with one adsorbate in a periodic slab's cell. A learned potential proposed the poses, r²SCAN+rVV10 relaxed the best, and the other functionals took its lowest structure, which they relaxed again on metals and left as it was elsewhere, so another form may be lower in them. Each value is for the lowest structure found in which the adsorbate stays whole, counted from the clean slab and the free adsorbate, and is negative for binding. A member that reacted in every start, or in effect in its lowest structure, is missing. Reactions weren't searched for and no barrier was calculated, so a member with no remark on a lower product may be only metastable too. Members can also differ in their cell, as each one's coverage shows, and unlike surfaces in their slab's thickness and in how fully they're ended."], "members": [{"member": "N", "note": "0.8 per nm²; N bonded to the surface's Si at 1.75 Å, with 1 Si–Si bond of the slab opened, reaching below the outermost atoms; its class is unchecked against measurements", "r²SCAN+rVV10": -4.62, "rev-vdW-DF2": -4.96, "RPBE-D3": -4.54, "HSE06-D3": -4.47, "ωB97M-V": -4.56}, {"member": "NH2", "note": "0.8 per nm²; N bonded to the surface's Si at 1.77 Å, with 1 Ge–Si bond of the slab opened, reaching below the outermost atoms; the search also met a lower product of a reaction, at -2.21 eV in r²SCAN+rVV10; that product may have a partly filled band, so its energy may depend more than usual on the coverage; its class is unchecked against measurements; its own record has a doubt", "r²SCAN+rVV10": -2.08, "rev-vdW-DF2": -2.22, "RPBE-D3": -1.87, "HSE06-D3": -2.04, "ωB97M-V": -2.1}, {"member": "NH3", "note": "0.8 per nm²; N bonded to the surface's Si at 2.08 Å, hydrogen-bonded, reaching below the outermost atoms; its class is unchecked against measurements", "r²SCAN+rVV10": -0.53, "rev-vdW-DF2": -0.48, "RPBE-D3": -0.37, "HSE06-D3": -0.51, "ωB97M-V": -0.52}], "agreement": {"margin": 0.05, "all methods": {"on_each_member's_sign": {"agree": 3, "disagree": 0}, "on_each_pair's_order": {"agree": 3, "disagree": 0}}, "rev-vdW-DF2 against r²SCAN+rVV10": {"on_each_member's_sign": {"agree": 3, "disagree": 0}, "on_each_pair's_order": {"agree": 3, "disagree": 0}, "mean_difference": -0.143, "mean_absolute_difference_as_percent_of_the_mean_size": 7.3, "mean_absolute_difference_in_changes_between_members_as_percent_of_their_mean_size": 9.5}, "RPBE-D3 against r²SCAN+rVV10": {"on_each_member's_sign": {"agree": 3, "disagree": 0}, "on_each_pair's_order": {"agree": 3, "disagree": 0}, "mean_difference": 0.15, "mean_absolute_difference_as_percent_of_the_mean_size": 6.2, "mean_absolute_difference_in_changes_between_members_as_percent_of_their_mean_size": 3.2}, "HSE06-D3 against r²SCAN+rVV10": {"on_each_member's_sign": {"agree": 3, "disagree": 0}, "on_each_pair's_order": {"agree": 3, "disagree": 0}, "mean_difference": 0.07, "mean_absolute_difference_as_percent_of_the_mean_size": 2.9, "mean_absolute_difference_in_changes_between_members_as_percent_of_their_mean_size": 3.2}, "ωB97M-V against r²SCAN+rVV10": {"on_each_member's_sign": {"agree": 3, "disagree": 0}, "on_each_pair's_order": {"agree": 3, "disagree": 0}, "mean_difference": 0.0167, "mean_absolute_difference_as_percent_of_the_mean_size": 1.2, "mean_absolute_difference_in_changes_between_members_as_percent_of_their_mean_size": 2.0}}}]}